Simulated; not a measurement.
{"formula": "CaCu2In9", "space_group": "I4_1/amd", "property": "Bader charges", "method": {"name": "r²SCAN, with Bader's analysis of the density", "program": "our DFT code", "known_error": "In our tests on over 100 crystals, our DFT code's and VASP's mean charges of an element differed by 0.01 e in the median, and by about 0.3 e at most, in perchlorates, where our DFT code's match a calculation with all the electrons."}, "notes": ["Sites are numbered by element in the order of the structure's list, and are given only where an element's atoms differ by 0.05 e or more.", "A Bader charge is not an oxidation state: in a salt it's usually smaller, and in an alloy it also counts how the atoms share the space.", "Our own script averages the atoms' charges, and gives any maximum of the density on a bond between two like atoms of a non-metal or metalloid to those atoms.", "Electrons between the atoms, as in an electride, count as an atom's unless the density has a maximum there."], "caution": "The crystal's structure or ground state is in some doubt; see the notes after the results.", "values": {"mean_charges_e": {"Ca": 1.4, "Cu": -0.3, "In": -0.09}, "charges_of_unlike_sites_e": {"In1": 0.19, "In2": -0.12}, "mean_basin_volumes_Å3": {"Ca": 17.6, "Cu": 17.9, "In": 26.5}}, "structure": {"origin_choice": 2, "cell": {"a": 11.253, "c": 9.218}, "sites": [["Ca", "4a", 0, 0.75, 0.125], ["Cu", "8d", 0, 0, 0.5], ["In", "4b", 0, 0.25, 0.375], ["In", "32i", 0.1284, 0.0668, 0.1528]], "relaxed_in": "r²SCAN", "starting_structure": "a guess, made by putting other elements into a known structure and scaling its cell"}, "ground_state": {"method": "r²SCAN", "program": "our DFT code", "energy_above_hull_meV_per_atom": 138, "magnetic_order": "none"}, "notes_on_the_results": {"notes": ["The remaining notes are on the crystal's structure and ground state.", "The crystal's relaxation moved far from the starting structure."]}, "run_times": {"this_property": ["Our DFT code, r²SCAN single point with Bader charges (24 atoms, 192 k-points): 30 s on 16 vCPUs (Intel Xeon)."]}}